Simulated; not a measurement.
{"formula": "YRhTeO6", "space_group": "P-31c", "property": "infrared spectrum", "method": {"name": "r²SCAN, from the harmonic vibrations at Γ and the Born charges", "program": "dft", "known_error": "In our tests of r²SCAN on 200 measured infrared and Raman lines of 41 crystals, half of the frequencies were within 1.6% and nine in ten within 7%, soft ones worst, but no intensity was compared with a measurement."}, "notes": ["By symmetry, the optical modes are 3A1g + 8Eg, seen in Raman spectra alone; 5A2u + 9Eu, seen in infrared spectra alone; and 4A1u + 5A2g, seen in neither.", "Only a few kinds of bond are examined in naming a mode's motion, so it may also stretch others.", "The lines are at their harmonic, transverse frequencies. Stability away from Γ wasn't calculated. Intensities are areas, averaged over directions and for a mole of the formula as it's written. A relative one has the largest as 100, and is null where symmetry forbids the line. Brackets give the direction of the field that is absorbed. Only the main shares of the kinetic energy are given.", "The values leave out spin–orbit coupling.", "The remaining notes are on the crystal's structure and ground state.", "In our tests on compounds of Rh, Ir, Pd, Pt or Au with oxygen or a halogen, the gap in r²SCAN was typically 30 to 50% narrower than HSE06's, which may itself be too wide."], "values": {"infrared_active_lines": 14, "strongest_line_cm-1": 481, "its_intensity_km_per_mol": 2549, "total_intensity_km_per_mol": 6102, "highest_polar_longitudinal_frequency_cm-1": 714, "lines": [{"frequency_cm-1": 100, "symmetry": "Eg", "relative_intensity": null, "raman_active": true, "kinetic_energy": "Te 39%, Rh 34%, O 27%"}, {"frequency_cm-1": 132, "symmetry": "A2g", "relative_intensity": null, "raman_active": false, "kinetic_energy": "Te 38%, Rh 34%, O 28%"}, {"frequency_cm-1": 142, "symmetry": "Eu (⊥ c)", "relative_intensity": 1, "raman_active": false, "kinetic_energy": "Y 95%"}, {"frequency_cm-1": 162, "symmetry": "A2u (∥ c)", "relative_intensity": 11, "raman_active": false, "kinetic_energy": "Y 53%, O 28%, Rh 18%"}, {"frequency_cm-1": 174, "symmetry": "Eu (⊥ c)", "relative_intensity": 17, "raman_active": false, "kinetic_energy": "Y 78%"}, {"frequency_cm-1": 201, "symmetry": "A2g", "relative_intensity": null, "raman_active": false, "kinetic_energy": "Rh 49%, Te 41%"}, {"frequency_cm-1": 208, "symmetry": "A2u (∥ c)", "relative_intensity": 0, "raman_active": false, "kinetic_energy": "Te 38%, Rh 37%, O 21%"}, {"frequency_cm-1": 224, "symmetry": "Eu (⊥ c)", "relative_intensity": 1, "raman_active": false, "kinetic_energy": "O 95%"}, {"frequency_cm-1": 232, "symmetry": "A1u", "relative_intensity": null, "raman_active": false, "kinetic_energy": "Y 97%"}, {"frequency_cm-1": 259, "symmetry": "Eg", "relative_intensity": null, "raman_active": true, "kinetic_energy": "O 88%"}, {"frequency_cm-1": 280, "symmetry": "A2u (∥ c)", "relative_intensity": 4, "raman_active": false, "kinetic_energy": "O 61%, Y 20%, Te 18%"}, {"frequency_cm-1": 305, "symmetry": "A2g", "relative_intensity": null, "raman_active": false, "kinetic_energy": "O 88%"}, {"frequency_cm-1": 323, "symmetry": "Eu (⊥ c)", "relative_intensity": 13, "raman_active": false, "kinetic_energy": "Te 50%, Rh 24%, O 23%"}, {"frequency_cm-1": 326, "symmetry": "Eg", "relative_intensity": null, "raman_active": true, "kinetic_energy": "Te 46%, Rh 29%, O 25%"}, {"frequency_cm-1": 336, "symmetry": "Eu (⊥ c)", "relative_intensity": 4, "raman_active": false, "kinetic_energy": "O 76%, Rh 23%"}, {"frequency_cm-1": 351, "symmetry": "A1u", "relative_intensity": null, "raman_active": false, "kinetic_energy": "O 100%"}, {"frequency_cm-1": 356, "symmetry": "Eg", "relative_intensity": null, "raman_active": true, "kinetic_energy": "O 84%, Rh 16%"}, {"frequency_cm-1": 379, "symmetry": "A1g", "relative_intensity": null, "raman_active": true, "kinetic_energy": "O 100%"}, {"frequency_cm-1": 481, "symmetry": "Eu (⊥ c)", "relative_intensity": 100, "raman_active": false, "kinetic_energy": "O 81%, Rh 16%", "motion": "stretches Rh–O"}, {"frequency_cm-1": 492, "symmetry": "Eg", "relative_intensity": null, "raman_active": true, "kinetic_energy": "O 85%", "motion": "stretches Rh–O"}, {"frequency_cm-1": 530, "symmetry": "A2g", "relative_intensity": null, "raman_active": false, "kinetic_energy": "O 91%", "motion": "stretches Rh–O and Te–O"}, {"frequency_cm-1": 532, "symmetry": "A2u (∥ c)", "relative_intensity": 4, "raman_active": false, "kinetic_energy": "O 87%", "motion": "stretches Rh–O"}, {"frequency_cm-1": 544, "symmetry": "A1g", "relative_intensity": null, "raman_active": true, "kinetic_energy": "O 100%", "motion": "stretches Rh–O"}, {"frequency_cm-1": 546, "symmetry": "Eu (⊥ c)", "relative_intensity": 0, "raman_active": false, "kinetic_energy": "O 98%", "motion": "stretches Rh–O"}, {"frequency_cm-1": 550, "symmetry": "A1u", "relative_intensity": null, "raman_active": false, "kinetic_energy": "O 100%", "motion": "stretches Rh–O"}, {"frequency_cm-1": 551, "symmetry": "Eg", "relative_intensity": null, "raman_active": true, "kinetic_energy": "O 99%", "motion": "stretches Rh–O"}, {"frequency_cm-1": 583, "symmetry": "Eu (⊥ c)", "relative_intensity": 18, "raman_active": false, "kinetic_energy": "O 98%", "motion": "stretches Te–O"}, {"frequency_cm-1": 589, "symmetry": "A2u (∥ c)", "relative_intensity": 46, "raman_active": false, "kinetic_energy": "O 80%", "motion": "stretches Te–O"}, {"frequency_cm-1": 601, "symmetry": "Eg", "relative_intensity": null, "raman_active": true, "kinetic_energy": "O 98%", "motion": "stretches Te–O"}, {"frequency_cm-1": 650, "symmetry": "Eu (⊥ c)", "relative_intensity": 18, "raman_active": false, "kinetic_energy": "O 95%", "motion": "stretches Te–O"}, {"frequency_cm-1": 662, "symmetry": "Eg", "relative_intensity": null, "raman_active": true, "kinetic_energy": "O 95%", "motion": "stretches Te–O"}, {"frequency_cm-1": 699, "symmetry": "A1u", "relative_intensity": null, "raman_active": false, "kinetic_energy": "O 97%", "motion": "stretches Te–O"}, {"frequency_cm-1": 703, "symmetry": "A1g", "relative_intensity": null, "raman_active": true, "kinetic_energy": "O 100%", "motion": "stretches Te–O"}, {"frequency_cm-1": 716, "symmetry": "A2g", "relative_intensity": null, "raman_active": false, "kinetic_energy": "O 84%", "motion": "stretches Te–O"}]}, "structure": {"cell": {"a": 5.188, "c": 9.68}, "sites": [["Y", "2b", 0, 0, 0], ["Rh", "2c", "1/3", "2/3", 0.25], ["Te", "2d", "2/3", "1/3", 0.25], ["O", "12i", 0.0137, 0.3637, 0.6392]], "relaxed_in": "r²SCAN", "starting_structure": "a guess, made by putting other elements into another crystal's structure, and relaxing or resizing it with learned potentials"}, "ground_state": {"method": "r²SCAN", "program": "dft", "energy_above_hull_meV_per_atom": 0, "magnetic_order": "none"}, "notes_on_the_results": {"notes": ["The Born charges, as means over directions and each element's atoms, are 4.47 for Y, 2.14 for Rh, 5.01 for Te and −1.94 for O. A line's dipole needn't follow from the mean Born charges, since their principal values run from 1.36 to 2.53 for Rh, from 3.53 to 5.75 for Te and from −2.61 to −0.95 for O."]}, "run_times": {"this_property": ["r²SCAN DFPT Γ-point phonons, permittivity and Born charges with their ground state (18 atoms, 75 k-points, further k-points of its own for the field's response): 33 s on 16 vCPUs (AMD EPYC)."]}}